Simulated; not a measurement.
{"series": "Defects on a site of O in orthorhombic Si2N2O, at the charge 0", "what_changes": "the guest", "about": "These values are gathered from the members' own records, and the series may have further members that aren't given here. A pair of members is compared in the methods that have both. The methods disagree on it if two put it in opposite orders, each by more than any stated margin, and it's otherwise too close to tell if one is within that margin. Signs are counted likewise. A percentage is null where the mean size is within the margin. Agreement between methods doesn't show that they're right.", "quantities": [{"quantity": "the relaxation volume, in Å³", "methods_and_checks": ["Plane-wave PAW DFT, from supercells' stresses, with each method on its own lattice. Against measurements, and as a share of their mean size, HSE06 missed the volumes of 12 dopants in Si, Ge, GaAs and diamond by 20% on average, the pressure shifts of 16 levels in Si, Ge, GaAs and InP by 19%, and the traceless dipoles of 6 defects in Si and diamond by 26%, with every clear sign right. Most of those levels' shifts are largely the band's own. No other host was checked, and so no oxide or nitride."], "members": [{"member": "N on a site of O", "HSE06": 2.9, "DD-r²SCAN": 3.0, "r²SCAN": 3.3}, {"member": "a vacancy of O", "HSE06": -9.2, "DD-r²SCAN": -9.2, "r²SCAN": -9.2}], "agreement": {"margin": 0.7, "all methods": {"on_each_member's_sign": {"agree": 2, "disagree": 0}, "on_each_pair's_order": {"agree": 1, "disagree": 0}}, "DD-r²SCAN against HSE06": {"on_each_member's_sign": {"agree": 2, "disagree": 0}, "on_each_pair's_order": {"agree": 1, "disagree": 0}, "mean_difference": 0.05, "mean_absolute_difference_as_percent_of_the_mean_size": 0.8, "mean_absolute_difference_in_changes_between_members_as_percent_of_their_mean_size": 0.8}, "r²SCAN against HSE06": {"on_each_member's_sign": {"agree": 2, "disagree": 0}, "on_each_pair's_order": {"agree": 1, "disagree": 0}, "mean_difference": 0.2, "mean_absolute_difference_as_percent_of_the_mean_size": 3.3, "mean_absolute_difference_in_changes_between_members_as_percent_of_their_mean_size": 3.3}}}]}